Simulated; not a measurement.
{"material": "P6₃/mmc C(0001) on Cmcm InPO₄(112)", "family": "metals on semiconductors and insulators", "design": {"substrate": "InPO4", "film": "C P6_3/mmc", "fit": 1}, "method": "One abrupt interface between two stoichiometric slabs in vacuum, at 0 K, with the film strained to the substrate. Indices are on the axes of each space group's standard setting. Each crystal was relaxed beforehand in r²SCAN+rVV10 in VASP. The learned potential PET-MAD ranked its faces and endings, and with D3 chose the arrangement, and but for magnetic metals and some other magnets set the film's thinning and inner displacements and each slab's far face, which DFT holds as they are. r²SCAN+rVV10 in our DFT code (PAW, 480 eV, dipole correction) relaxed up to 6 Å on each side of the interface, and the same atoms of each slab alone, for up to three pairs of endings. The values are those of the pair with the highest work of separation less the cost of its two cuts, which is the potential's less what the bare slabs gain in DFT. Band edges are those of the unstrained bulk crystals in HSE06, plus any spin–orbit shift from r²SCAN in VASP, lined up by the atoms' potentials in each slab's middle, and followed to the interface along any field there.", "check_against_measurements": {"summary": "The barriers were compared with published measurements on 249 pairs, whatever face was measured and with a pair's two barriers related by its measured gap, and were 0.45 eV off for electrons and 0.53 for holes (root mean square), with the largest misses on wide gaps. Their differences between two substrates under one metal beat predicting none, though for electrons only narrowly without the gaps of over 5 eV, but those between two metals on one substrate didn't: they were 0.44 eV off against 0.38, though 70% of those measured at 0.2 eV or more had the right sign. The works were compared with those of 62 pairs, mostly from liquid drops on ceramics or glass and then raised by 28% (the median by which the solid metals' calculated surface energies exceed their liquids' measured surface tensions), and were 0.76 J/m² too high on average, most of all on nitrides, SiC and diamond, and their differences were worse than predicting none (1.04 against 0.54 J/m²). The dipole is unchecked. Where two metals' barriers were calculated to differ by 0.65 eV or more, the measured difference was typically a third of that, so a ranking of metals is the calculation's, and may not hold in real contacts. The 25 electron barriers that were calculated at 0.6 eV or less, with 1.5 eV or more for holes, were 0.5 eV too low on average. About a fifth of the library was added after this comparison: most of its magnets, ordered alloys and semimetals, every crystal of over 24 atoms, and those with Pr, Nd or a noble gas. Eleven electron barriers with those metals, seven of them Cr's, were then 0.77 eV off, or 0.43 without Cr on BN, which was 2.2 eV too low. Three more were stopped unfinished.", "properties": {"electron barrier": {"bar": "missed, with an error in a change of substrate of 0.63 eV, against a bar of 0.40 and 1.31 for predicting no change", "least_change_taken_as_resolved": "0.65 eV"}, "hole barrier": {"bar": "missed, with an error in a change of substrate of 0.80 eV, against a bar of 0.40 and 1.71 for predicting no change", "least_change_taken_as_resolved": "0.8 eV"}}, "failed": {"a barrier's change between two metals on one substrate": "an error of 0.44 eV, against a bar of 0.40 and 0.38 for predicting no change", "work of separation": "an error in a change of 1.04 J/m², against a bar of 0.45 and 0.54 for predicting no change"}}, "known_limit": "Against measurements of liquid metals on crystals with a gap, this method's works of separation did worse than predicting no change. They are those of ideal, clean faces, and can be many times the measured ones, above all on diamond, SiC and nitrides.", "warnings": ["Nothing tests how far the two crystals would react in time, or whether this interface could be grown. Other faces, endings or oxygen contents can give very different values."], "caution": "Some of these results are doubtful; see the notes after them.", "substrate": {"formula": "InPO4", "space_group": "Cmcm", "lattice_lengths_A": [5.329, 7.944, 6.783], "face": "(112)", "cells_in_the_ending": 1, "outer_planes_before_relaxing": "O, O₂ at 1.0 Å, PO at 1.3 Å, In₂ at 1.7 Å", "on_the_relaxed_bare_face": "each element's outermost atom lies at a depth of 0.0 Å for O, 0.9 Å for P and 1.5 Å for In", "hse06_gap_eV": 4.53, "r2scan_rvv10_gap_without_spin_orbit_coupling_eV": 3.34, "spin_orbit_coupling_included": true, "bare_ionisation_energy_eV": 9.21, "bare_electron_affinity_eV": 4.68}, "film": {"formula": "C", "space_group": "P6_3/mmc", "lattice_lengths_A": [2.456, 2.456, 6.64], "face": "(0001)", "cells_in_the_ending": 1, "outer_planes_before_relaxing": "C₂, C₂ at 3.3 Å", "note": "The lattice lengths are the unstrained crystal's, and the bare levels the strained film's.", "bare_work_function_eV": 4.36}, "fit": "10 cells of C(0001) on 1 of InPO₄(112), with [1-210] along [1-10], in 53.3 Å² and 164 atoms; the film is strained by +4.9% and −2.6% in the plane and +0.3% along its normal", "values": {"electron_barrier_eV": 0.38, "hole_barrier_eV": 4.15, "work_of_separation_J_per_m2": 0.25, "shortest_distance_across_A": 2.9, "interface_dipole_eV": -0.7}, "standard_errors": {"electron_barrier_eV": 0.2, "hole_barrier_eV": 0.2, "interface_dipole_eV": 0.2}, "definitions": {"electron_barrier_eV": "The substrate's conduction edge less the Fermi level.", "hole_barrier_eV": "The Fermi level less the substrate's valence edge.", "work_of_separation_J_per_m2": "The energy to part the interface into two relaxed slabs, with the film still strained.", "shortest_distance_across_A": "The shortest distance between an atom of the substrate and one of the film.", "interface_dipole_eV": "How far joining raises the film's levels against the substrate's, from where a common vacuum level puts them.", "standard_errors": "Rough allowances for tied endings, a field in a slab, charge in r²SCAN's bands or a semimetal's gap on the k-mesh. They aren't statistical, and leave out the method's own error."}, "search": ["the learned potential PET-MAD, with D3's dispersion, relaxed 32 placings, and has a work of separation of 0.28 J/m² for this one", "InPO₄ ends, before relaxing and in one cell of its face, in O, O₂ at 1.0 Å, PO at 1.3 Å, In₂ at 1.7 Å", "C ends, before relaxing and in one cell of its face, in C₂, C₂ at 3.3 Å"], "other_endings": [], "bonding": "shortest distance across 2.90 Å (C–O, the film's atom first); contacts within 1.17 times their covalent radii and 0.7 Å of both atoms' shortest: none", "structure": {"cell_A": [[4.783, 0.0, 0.0], [1.154, 11.152, 0.0], [0.0, 0.0, 46.08]], "symbols": "O O O P O In In O P O O O O O O P O In In O P O O O O O O P O In In O P O O O O O O P O In In O P O O O O O O P O In In O P O O O O O O P O In In O P O O O O O O P O In In O P O O O C C C C C C C C C C C C C C C C C C C C C C C C C C C C C C C C C C C C C C C C C C C C C C C C C C C C C C C C C C C C C C C C C C C C C C C C C C C C C C C C", "substrate_atoms": 84, "positions_from_the_learned_potential_A": [[3.83, 5.9, 7.13], [5.57, 7.84, 7.08], [3.45, 2.32, 7.69], [4.38, 7.2, 7.81], [5.49, 11.11, 7.72], [4.03, 4.19, 8.29], [1.67, 9.38, 8.22], [3.39, 8.35, 7.99], [3.59, 1.03, 8.56], [4.91, 6.69, 9.17], [2.21, 0.46, 8.94], [1.13, 3.88, 9.13], [4.33, 1.46, 9.83], [3.2, 4.53, 10.23], [1.63, 9.83, 10.33], [1.7, 4.12, 10.53], [2.47, 7.53, 10.61], [1.2, 0.74, 10.83], [4.14, 6.34, 11.03], [1.09, 5.21, 11.37], [1.76, 8.63, 11.35], [1.69, 2.83, 11.4], [5.1, 8.19, 11.73], [2.85, 0.17, 11.95], [2.43, 9.13, 12.62], [0.18, 1.05, 12.91], [3.54, 6.42, 13.07], [3.5, 0.62, 13.24], [4.24, 4.05, 13.26], [4.12, 8.48, 13.63], [1.15, 2.9, 13.63], [2.85, 1.75, 14.0], [3.59, 5.18, 14.02], [4.7, 10.53, 14.19], [2.12, 4.74, 14.35], [1.04, 7.82, 14.64], [4.24, 5.62, 15.31], [3.15, 8.69, 15.6], [0.57, 2.91, 15.76], [1.69, 8.26, 15.93], [1.27, 0.54, 15.95], [1.15, 4.96, 16.32], [4.12, 10.54, 16.32], [1.04, 9.39, 16.69], [0.62, 1.67, 16.71], [1.73, 7.02, 16.89], [3.94, 1.23, 17.04], [2.85, 4.31, 17.34], [1.27, 2.11, 18.0], [4.97, 5.18, 18.29], [3.54, 10.55, 18.45], [3.5, 4.74, 18.63], [4.24, 8.17, 18.64], [2.97, 1.45, 19.01], [1.15, 7.03, 19.01], [2.85, 5.88, 19.38], [3.59, 9.31, 19.4], [3.55, 3.5, 19.58], [2.12, 8.87, 19.74], [4.66, 0.79, 20.03], [4.23, 9.74, 20.71], [2.0, 1.77, 20.89], [5.44, 7.11, 21.26], [0.56, 1.31, 21.26], [1.23, 4.7, 21.42], [1.15, 9.24, 21.79], [2.96, 3.56, 21.64], [4.67, 2.42, 22.03], [5.35, 5.84, 22.15], [0.73, 0.13, 22.3], [3.84, 5.45, 22.38], [2.7, 8.43, 22.95], [1.06, 6.11, 23.58], [4.84, 9.58, 23.6], [2.39, 2.74, 23.51], [3.5, 9.09, 24.11], [4.57, 2.44, 24.83], [3.03, 6.18, 24.23], [1.11, 1.01, 24.28], [2.77, 10.23, 24.85], [3.13, 2.92, 24.89], [3.66, 7.9, 25.13], [2.3, 1.99, 25.79], [3.09, 4.4, 25.31], [2.12, 4.93, 39.0], [3.31, 4.17, 39.0], [2.1, 5.02, 35.42], [3.29, 5.77, 35.42], [2.11, 4.93, 31.93], [3.3, 4.17, 31.93], [2.15, 5.02, 28.39], [3.34, 5.77, 28.39], [2.1, 9.39, 39.0], [3.3, 8.63, 39.0], [2.08, 9.48, 35.42], [3.28, 10.23, 35.42], [2.09, 9.39, 31.93], [3.29, 8.64, 31.93], [2.13, 9.48, 28.38], [3.33, 10.23, 28.39], [3.3, 7.16, 39.0], [4.5, 6.4, 39.0], [3.29, 7.25, 35.42], [4.48, 8.0, 35.42], [3.29, 7.16, 31.92], [4.49, 6.41, 31.92], [3.33, 7.25, 28.37], [4.53, 8.0, 28.37], [4.51, 4.93, 39.0], [0.92, 4.17, 39.0], [4.49, 5.02, 35.42], [0.9, 5.77, 35.42], [4.49, 4.93, 31.93], [0.91, 4.17, 31.92], [4.54, 5.02, 28.39], [0.95, 5.77, 28.39], [2.13, 0.47, 39.0], [4.49, 10.86, 39.0], [2.12, 0.56, 35.42], [3.31, 1.31, 35.42], [2.12, 0.47, 31.93], [4.48, 10.86, 31.93], [2.16, 0.56, 28.41], [3.36, 1.31, 28.42], [4.49, 9.39, 39.0], [0.91, 8.63, 39.0], [4.48, 9.48, 35.42], [5.67, 10.23, 35.42], [4.48, 9.39, 31.93], [5.68, 8.64, 31.94], [4.52, 9.48, 28.38], [5.72, 10.23, 28.39], [0.91, 7.16, 39.0], [2.11, 6.4, 39.0], [0.9, 7.25, 35.42], [2.09, 8.0, 35.42], [0.9, 7.16, 31.92], [2.1, 6.41, 31.93], [0.94, 7.25, 28.38], [2.14, 8.0, 28.38], [3.32, 2.7, 39.0], [4.52, 1.94, 39.0], [3.31, 2.79, 35.42], [4.5, 3.54, 35.42], [3.31, 2.7, 31.93], [4.5, 1.94, 31.93], [3.35, 2.79, 28.43], [4.54, 3.54, 28.41], [4.52, 0.47, 39.0], [2.09, 10.86, 39.0], [4.51, 0.56, 35.42], [0.92, 1.31, 35.42], [4.51, 0.47, 31.93], [2.08, 10.87, 31.93], [4.56, 0.56, 28.41], [0.96, 1.31, 28.42], [0.93, 2.7, 39.0], [2.13, 1.94, 39.0], [0.91, 2.79, 35.42], [2.11, 3.54, 35.42], [0.91, 2.69, 31.93], [2.11, 1.94, 31.93], [0.96, 2.79, 28.42], [2.15, 3.54, 28.43]], "relaxed_positions_A": [[3.83, 5.9, 7.13], [5.57, 7.84, 7.08], [3.45, 2.32, 7.69], [4.38, 7.2, 7.81], [5.49, 11.11, 7.72], [4.03, 4.19, 8.29], [1.67, 9.38, 8.22], [3.39, 8.35, 7.99], [3.59, 1.03, 8.56], [4.91, 6.69, 9.17], [2.21, 0.46, 8.94], [1.13, 3.88, 9.13], [4.33, 1.46, 9.83], [3.2, 4.53, 10.23], [1.63, 9.83, 10.33], [1.7, 4.12, 10.53], [2.47, 7.53, 10.61], [1.2, 0.74, 10.83], [4.14, 6.34, 11.03], [1.09, 5.21, 11.37], [1.76, 8.63, 11.35], [1.69, 2.83, 11.4], [5.1, 8.19, 11.73], [2.85, 0.17, 11.95], [2.43, 9.13, 12.62], [0.18, 1.05, 12.91], [3.54, 6.42, 13.07], [3.5, 0.62, 13.24], [4.24, 4.05, 13.26], [4.12, 8.48, 13.63], [1.15, 2.9, 13.63], [2.85, 1.75, 14.0], [3.59, 5.18, 14.02], [4.7, 10.53, 14.19], [2.12, 4.74, 14.35], [1.04, 7.82, 14.64], [4.24, 5.62, 15.31], [3.15, 8.69, 15.6], [0.57, 2.91, 15.76], [1.69, 8.26, 15.93], [1.27, 0.54, 15.95], [1.15, 4.96, 16.32], [4.12, 10.54, 16.32], [1.04, 9.39, 16.69], [0.62, 1.67, 16.71], [1.73, 7.02, 16.89], [3.94, 1.23, 17.04], [2.85, 4.31, 17.34], [1.27, 2.11, 18.0], [4.97, 5.18, 18.29], [3.54, 10.55, 18.45], [3.5, 4.74, 18.63], [4.24, 8.17, 18.64], [2.97, 1.45, 19.01], [1.15, 7.03, 19.01], [2.85, 5.88, 19.38], [3.59, 9.31, 19.4], [3.55, 3.5, 19.58], [2.12, 8.87, 19.74], [4.66, 0.79, 20.03], [4.23, 9.74, 20.7], [2.01, 1.73, 20.88], [5.4, 7.08, 21.24], [0.56, 1.3, 21.27], [1.23, 4.69, 21.38], [1.13, 9.22, 21.82], [2.94, 3.54, 21.67], [4.68, 2.43, 22.0], [5.35, 5.81, 22.14], [0.72, 0.13, 22.3], [3.84, 5.41, 22.4], [2.7, 8.4, 22.91], [1.08, 6.08, 23.56], [4.82, 9.57, 23.59], [2.38, 2.66, 23.5], [3.49, 9.03, 24.1], [4.57, 2.43, 24.81], [3.03, 6.1, 24.3], [1.07, 0.92, 24.35], [2.72, 10.14, 24.83], [3.1, 2.83, 24.89], [3.68, 7.83, 25.08], [2.34, 1.84, 25.77], [3.03, 4.31, 25.3], [2.09, 4.96, 38.73], [3.29, 4.2, 38.73], [2.08, 5.05, 35.15], [3.27, 5.8, 35.15], [2.12, 4.92, 31.81], [3.32, 4.17, 31.81], [2.14, 5.01, 28.41], [3.33, 5.77, 28.41], [2.08, 9.42, 38.73], [3.27, 8.66, 38.73], [2.06, 9.51, 35.15], [3.25, 10.26, 35.15], [2.11, 9.38, 31.81], [3.31, 8.63, 31.81], [2.12, 9.47, 28.4], [3.31, 10.23, 28.42], [3.28, 7.19, 38.73], [4.48, 6.43, 38.73], [3.26, 7.28, 35.15], [4.46, 8.03, 35.15], [3.31, 7.15, 31.81], [4.51, 6.4, 31.81], [3.32, 7.24, 28.4], [4.51, 7.99, 28.4], [4.48, 4.96, 38.73], [0.9, 4.2, 38.73], [4.47, 5.05, 35.15], [0.88, 5.8, 35.15], [4.52, 4.92, 31.81], [0.93, 4.17, 31.81], [4.53, 5.01, 28.41], [0.94, 5.76, 28.4], [2.11, 0.5, 38.73], [4.46, 10.9, 38.73], [2.09, 0.59, 35.15], [3.29, 1.34, 35.15], [2.15, 0.46, 31.81], [4.5, 10.86, 31.81], [2.15, 0.55, 28.44], [3.34, 1.3, 28.44], [4.47, 9.42, 38.73], [0.88, 8.66, 38.73], [4.45, 9.51, 35.15], [5.65, 10.26, 35.15], [4.5, 9.38, 31.81], [5.7, 8.63, 31.81], [4.51, 9.47, 28.41], [5.7, 10.22, 28.41], [0.89, 7.19, 38.73], [2.09, 6.43, 38.73], [0.87, 7.28, 35.15], [2.07, 8.03, 35.15], [0.92, 7.15, 31.81], [2.12, 6.4, 31.81], [0.93, 7.24, 28.4], [2.12, 8.0, 28.4], [3.3, 2.73, 38.73], [4.49, 1.97, 38.73], [3.28, 2.82, 35.15], [4.47, 3.57, 35.15], [3.33, 2.69, 31.81], [4.53, 1.93, 31.81], [3.34, 2.78, 28.43], [4.53, 3.53, 28.42], [4.5, 0.5, 38.73], [2.07, 10.9, 38.73], [4.49, 0.59, 35.15], [0.9, 1.34, 35.15], [4.53, 0.46, 31.81], [2.11, 10.86, 31.81], [4.54, 0.55, 28.42], [0.95, 1.3, 28.43], [0.91, 2.73, 38.73], [2.1, 1.97, 38.73], [0.89, 2.82, 35.15], [2.08, 3.57, 35.15], [0.94, 2.69, 31.81], [2.14, 1.94, 31.81], [0.95, 2.78, 28.43], [2.14, 3.53, 28.43]], "largest_force_eV_per_A": 0.17}, "notes_on_the_results": {"warnings": ["The Fermi level has reached r²SCAN's own conduction band, whose carriers hold it back, so the barriers are less sure. The edges are read just behind the relaxed atoms.", "C has few states at its Fermi level, which its faces, strain or doping can therefore move, and it's calculated without spin–orbit coupling. On this k-mesh its slab shows a gap of 0.17 eV, within which that level is unsure, and the standard errors allow half of it.", "The joined cell has rearranged, moving an atom of O in InPO₄ by 2.1 Å, and another search could end elsewhere.", "Alone, the slab of InPO₄ has rearranged, moving an atom of O by 1.8 Å, much as in the joined cell. Its bare levels are that slab's, and the work is measured against it."]}, "run_times": ["structure search with the learned potential PET-MAD and D3 (164 atoms): 565 s on 16 vCPUs (Intel Xeon).", "r²SCAN+rVV10 potentials and edges of a bulk crystal in our DFT code (12 atoms): 8 s on 16 vCPUs (AMD EPYC).", "HSE06 band edges of a bulk crystal in our DFT code (12 atoms): 18 s on 16 vCPUs (AMD EPYC).", "r²SCAN+rVV10 relaxation of a slab in our DFT code, 3 runs (80 to 164 atoms): 49 to 468 s each on 16 vCPUs (AMD EPYC).", "r²SCAN+rVV10 single point of a slab in our DFT code (164 atoms): 350 s on 60 vCPUs (AMD EPYC).", "r²SCAN+rVV10 single point of a slab in our DFT code, 2 runs (80 to 84 atoms): 76 to 182 s each on 16 vCPUs (AMD EPYC)."]}